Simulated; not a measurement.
{"material": "Aea2 Si₂CN₄(100) on I-42d AgInSe₂(110)", "family": "junctions of semiconductors and insulators", "design": {"substrate": "AgInSe2", "film": "Si2CN4", "fit": 1}, "method": "One abrupt interface between two stoichiometric slabs in vacuum, at 0 K, with the film strained to the substrate. Indices are on the axes of each space group's standard setting. Each crystal was relaxed beforehand in r²SCAN+rVV10 in VASP. The learned potential PET-MAD ranked its faces and endings, and with D3 chose the arrangement, and but for magnetic metals and some other magnets set the film's thinning and inner displacements and each slab's far face, which DFT holds as they are. r²SCAN+rVV10 in our DFT code (PAW, 480 eV, dipole correction) relaxed up to 6 Å on each side of the interface, and the same atoms of each slab alone, for up to three pairs of endings. The values are those of the pair with the highest work of separation less the cost of its two cuts, which is the potential's less what the bare slabs gain in DFT. Band edges are those of the unstrained bulk crystals in HSE06, plus any spin–orbit shift from r²SCAN in VASP, lined up by the atoms' potentials in each slab's middle, and followed to the interface along any field there.", "check_against_measurements": {"summary": "The valence offsets were compared with published measurements on 103 pairs, whatever face was measured, and the conduction offsets on 40, many of them derived from measured gaps. They were 0.91 and 0.93 eV off (root mean square). Half of the valence offsets were within 0.38 eV, but 19 missed by over 1 eV, and the worst by 3.9 eV. Sorted afterwards, those with a face that is said to be made neutral by a partly filled plane, or with a warning of a field, did no better than predicting no change, and those with a gap of over 6 eV were about 1.2 eV off. The work and the dipole are unchecked. About a fifth of the library was added after this comparison: most of its magnets, ordered alloys and semimetals, every crystal of over 24 atoms, and those with Pr, Nd or a noble gas.", "properties": {"valence offset": {"bar": "missed, with a mean error in a change of 0.92 eV, against a bar of 0.35 and 1.76 for predicting no change", "least_change_taken_as_resolved": "0.95 eV"}, "conduction offset": {"bar": "missed, with a mean error in a change of 0.70 eV, against a bar of 0.35 and 1.42 for predicting no change", "least_change_taken_as_resolved": "0.95 eV"}}}, "known_limit": "Our DFT code often warns that a k-mesh, which is shifted off Γ, lacks the crystal's symmetry. For 107 bulk crystals with that warning, the HSE06 gaps were within 0.1 eV of VASP's. Its effect on the slabs is untested.", "warnings": ["Nothing tests how far the two crystals would react in time, or whether this interface could be grown. Other faces, endings or oxygen contents can give very different values."], "caution": "Some of these results are doubtful; see the notes after them.", "substrate": {"formula": "AgInSe2", "space_group": "I-42d", "lattice_lengths_A": [6.128, 6.128, 11.779], "face": "(110)", "cells_in_the_ending": 1, "outer_planes_before_relaxing": "AgInSe₂, AgInSe₂ at 2.2 Å", "on_the_relaxed_bare_face": "each element's outermost atom lies at a depth of 0.0 Å for Se, 1.1 Å for In and 1.2 Å for Ag", "hse06_gap_eV": 0.88, "r2scan_rvv10_gap_without_spin_orbit_coupling_eV": 0.36, "spin_orbit_coupling_included": true, "bare_ionisation_energy_eV": 5.91, "bare_electron_affinity_eV": 5.03}, "film": {"formula": "Si2CN4", "space_group": "Aea2", "lattice_lengths_A": [5.447, 13.937, 4.835], "face": "(100)", "cells_in_the_ending": 1, "outer_planes_before_relaxing": "SiN, CN₂ at 0.7 Å, SiN at 1.3 Å, SiN at 2.8 Å", "on_the_relaxed_bare_face": "each element's outermost atom lies at a depth of 0.0 Å for N, 0.5 Å for C and 0.5 Å for Si", "note": "The lattice lengths are the unstrained crystal's, and the bare levels the strained film's.", "hse06_gap_eV": 5.77, "r2scan_rvv10_gap_without_spin_orbit_coupling_eV": 4.9, "spin_orbit_coupling_included": false, "bare_ionisation_energy_eV": 7.74, "bare_electron_affinity_eV": 1.98}, "fit": "3 cells of Si₂CN₄(100) on 2 of AgInSe₂(110), with [011] along [1-11], in 102.1 Å² and 235 atoms; the film is strained by +2.4% and −1.4% in the plane and −0.6% along its normal", "values": {"valence_offset_eV": -1.11, "conduction_offset_eV": 3.77, "work_of_separation_J_per_m2": 0.8, "shortest_distance_across_A": 1.89, "interface_dipole_eV": 0.72, "alignment": "straddling (type I), with the lower conduction edge in AgInSe₂ and the higher valence edge in AgInSe₂"}, "standard_errors": {}, "definitions": {"valence_offset_eV": "The film's valence edge less the substrate's.", "conduction_offset_eV": "The film's conduction edge less the substrate's.", "work_of_separation_J_per_m2": "The energy to part the interface into two relaxed slabs, with the film still strained.", "shortest_distance_across_A": "The shortest distance between an atom of the substrate and one of the film.", "interface_dipole_eV": "How far joining raises the film's levels against the substrate's, from where a common vacuum level puts them."}, "search": ["the learned potential PET-MAD, with D3's dispersion, relaxed 32 placings, and has a work of separation of 0.80 J/m² for this one", "AgInSe₂ ends, before relaxing and in one cell of its face, in AgInSe₂, AgInSe₂ at 2.2 Å", "Si₂CN₄ ends, before relaxing and in one cell of its face, in SiN, CN₂ at 0.7 Å, SiN at 1.3 Å, SiN at 2.8 Å"], "other_endings": [], "bonding": "shortest distance across 1.89 Å (N–Se, the film's atom first); contacts within 1.17 times their covalent radii and 0.7 Å of both atoms' shortest: N–Se 1.0 per nm² at 1.89 Å, N–In 2.0 per nm² at 2.11–2.22 Å, Si–Se 2.0 per nm² at 2.33–2.46 Å, Si–In 1.0 per nm² at 2.54 Å", "structure": {"cell_A": [[7.312, 0.0, 0.0], [2.96, 13.962, 0.0], [0.0, 0.0, 56.0]], "symbols": "Se Ag In Se Se Ag In Se Se Ag In Se Se Ag In Se Se Ag In Se Se Ag In Se Se Ag In Se Se Ag In Se Se Ag In Se Se Ag In Se Se Ag In Se Se Ag In Se Se Ag In Se Se Ag In Se Se Ag In Se Se Ag In Se Se Ag In Se Se Ag In Se Se Ag In Se Se Ag In Se Se Ag In Se Se Ag In Se N Si N C N Si N N Si N C N Si N N Si N C N Si N N Si N C N Si N N Si N C N Si N N Si N C N Si N N Si N C N Si N N Si N C N Si N N Si N C N Si N N Si N C N Si N N Si N C N Si N N Si N C N Si N N Si N C N Si N N Si N C N Si N N Si N C N Si N N Si N C N Si N N Si N C N Si N N Si N C N Si N N Si N C N Si N N Si N C N Si N N Si N C N Si N", "substrate_atoms": 88, "positions_from_the_learned_potential_A": [[2.7, 6.18, 7.2], [2.33, 3.94, 8.37], [6.84, 0.23, 8.33], [7.33, 2.69, 7.75], [6.46, 6.19, 9.87], [6.96, 13.77, 9.58], [6.21, 3.61, 9.88], [3.83, 2.53, 9.95], [7.41, 2.65, 12.0], [7.29, 0.0, 12.03], [2.56, 3.46, 12.02], [2.64, 6.07, 12.02], [3.74, 2.6, 14.16], [6.22, 3.49, 14.19], [3.66, 0.0, 14.19], [6.34, 6.13, 14.21], [2.68, 6.13, 16.33], [2.57, 3.49, 16.35], [7.31, 0.0, 16.35], [7.4, 2.6, 16.38], [6.31, 6.09, 18.5], [3.66, 0.0, 18.52], [6.22, 3.49, 18.52], [3.77, 2.64, 18.54], [7.42, 2.64, 20.66], [7.31, 0.0, 20.69], [2.57, 3.49, 20.69], [2.65, 6.09, 20.71], [3.74, 2.6, 22.83], [6.22, 3.49, 22.85], [3.66, 0.0, 22.85], [6.34, 6.13, 22.88], [2.64, 6.17, 25.05], [2.62, 3.51, 25.04], [7.32, 0.08, 24.97], [7.44, 2.67, 25.03], [6.14, 6.15, 27.31], [3.68, 0.2, 26.8], [6.44, 3.5, 27.28], [3.94, 2.74, 27.19], [7.63, 2.95, 29.47], [7.15, 0.54, 28.78], [3.03, 2.97, 29.58], [2.06, 7.41, 29.97], [7.83, 13.17, 7.2], [7.46, 10.92, 8.37], [4.67, 7.22, 8.33], [5.16, 9.67, 7.75], [4.28, 13.17, 9.87], [1.83, 6.79, 9.58], [4.03, 10.59, 9.88], [8.97, 9.51, 9.95], [5.23, 9.63, 12.0], [5.12, 6.99, 12.03], [7.7, 10.44, 12.02], [7.78, 13.05, 12.02], [8.88, 9.58, 14.16], [4.05, 10.47, 14.19], [8.79, 6.98, 14.19], [4.16, 13.11, 14.21], [7.82, 13.11, 16.33], [7.7, 10.47, 16.35], [5.14, 6.98, 16.35], [5.22, 9.58, 16.38], [4.13, 13.07, 18.5], [8.79, 6.98, 18.52], [4.05, 10.47, 18.52], [8.9, 9.62, 18.54], [5.25, 9.62, 20.66], [5.14, 6.98, 20.69], [7.7, 10.47, 20.69], [7.79, 13.07, 20.71], [8.88, 9.58, 22.83], [4.05, 10.47, 22.85], [8.79, 6.98, 22.85], [4.16, 13.11, 22.88], [7.91, 12.97, 24.9], [7.82, 10.26, 25.16], [5.14, 6.97, 25.04], [5.3, 9.57, 24.94], [4.23, 13.18, 27.07], [8.41, 7.3, 26.85], [4.24, 10.59, 27.06], [9.1, 9.74, 27.37], [5.35, 9.73, 29.16], [4.48, 7.18, 29.04], [7.66, 10.82, 29.23], [7.77, 13.37, 29.17], [6.74, 12.88, 48.8], [6.85, 11.36, 48.31], [5.63, 10.23, 48.39], [4.44, 9.97, 48.33], [6.21, 0.31, 48.28], [7.56, 13.9, 47.77], [8.23, 10.78, 47.5], [7.7, 13.18, 46.17], [8.55, 11.68, 46.03], [2.91, 11.93, 45.81], [3.96, 12.45, 45.54], [5.04, 12.92, 45.29], [6.57, 13.61, 44.95], [7.89, 10.67, 44.78], [7.17, 13.0, 43.45], [7.31, 11.3, 43.28], [5.76, 10.71, 42.91], [4.73, 10.12, 42.76], [6.61, 0.18, 42.6], [4.94, 0.05, 42.25], [8.49, 10.85, 42.09], [7.76, 13.18, 40.73], [8.62, 11.68, 40.57], [2.97, 11.82, 40.22], [3.99, 12.46, 40.06], [5.03, 13.04, 39.89], [6.59, 13.62, 39.54], [7.9, 10.68, 39.37], [7.17, 13.0, 38.04], [7.31, 11.3, 37.87], [5.76, 10.71, 37.5], [4.73, 10.12, 37.34], [6.61, 0.18, 37.18], [4.94, 0.05, 36.83], [8.49, 10.85, 36.67], [7.76, 13.19, 35.3], [8.59, 11.68, 35.16], [2.91, 11.88, 34.73], [3.99, 12.4, 34.65], [5.1, 12.86, 34.58], [6.56, 13.57, 34.1], [7.84, 10.66, 33.99], [7.05, 12.93, 32.53], [7.21, 11.19, 32.46], [5.62, 10.54, 32.34], [4.54, 10.05, 32.21], [6.12, 0.68, 31.77], [4.55, 0.18, 31.34], [8.25, 10.55, 31.24], [2.32, 3.58, 48.8], [2.44, 2.05, 48.31], [1.22, 0.92, 48.39], [7.34, 0.66, 48.33], [4.76, 4.96, 48.28], [3.15, 4.59, 47.77], [3.82, 1.47, 47.5], [3.29, 3.87, 46.17], [4.14, 2.37, 46.03], [5.81, 2.62, 45.81], [6.86, 3.14, 45.54], [7.94, 3.61, 45.29], [2.16, 4.3, 44.95], [3.48, 1.36, 44.78], [2.76, 3.7, 43.45], [2.9, 1.99, 43.28], [1.35, 1.4, 42.91], [0.31, 0.81, 42.76], [5.16, 4.84, 42.6], [3.49, 4.7, 42.25], [4.08, 1.54, 42.09], [3.35, 3.87, 40.73], [4.21, 2.38, 40.57], [5.87, 2.51, 40.22], [6.89, 3.15, 40.06], [7.93, 3.73, 39.89], [2.18, 4.32, 39.54], [3.49, 1.37, 39.37], [2.76, 3.7, 38.04], [2.9, 1.99, 37.87], [1.35, 1.4, 37.5], [0.31, 0.81, 37.34], [5.16, 4.84, 37.18], [3.49, 4.7, 36.83], [4.08, 1.54, 36.67], [3.34, 3.86, 35.33], [4.14, 2.34, 35.14], [5.77, 2.56, 34.7], [6.85, 3.08, 34.73], [7.95, 3.56, 34.78], [2.08, 4.26, 34.24], [3.4, 1.32, 33.95], [2.52, 3.67, 32.67], [2.59, 1.93, 32.53], [0.99, 1.31, 32.56], [7.21, 1.0, 32.15], [4.62, 5.45, 31.66], [3.08, 4.75, 31.42], [3.42, 1.43, 31.14], [8.19, 8.23, 48.8], [8.3, 6.7, 48.31], [7.08, 5.58, 48.39], [5.89, 5.31, 48.33], [3.31, 9.61, 48.28], [9.01, 9.25, 47.77], [2.37, 6.12, 47.5], [1.84, 8.52, 46.17], [2.69, 7.03, 46.03], [4.36, 7.27, 45.81], [5.41, 7.79, 45.54], [6.49, 8.27, 45.29], [8.02, 8.96, 44.95], [2.03, 6.02, 44.78], [8.62, 8.35, 43.45], [1.45, 6.64, 43.28], [7.21, 6.05, 42.91], [6.18, 5.47, 42.76], [3.71, 9.49, 42.6], [2.04, 9.36, 42.25], [2.62, 6.19, 42.09], [1.9, 8.52, 40.73], [2.76, 7.03, 40.57], [4.42, 7.16, 40.22], [5.44, 7.8, 40.06], [6.48, 8.39, 39.89], [8.04, 8.97, 39.54], [2.04, 6.02, 39.37], [8.62, 8.35, 38.04], [1.45, 6.64, 37.87], [7.21, 6.05, 37.5], [6.18, 5.47, 37.34], [3.71, 9.49, 37.18], [2.04, 9.36, 36.83], [2.62, 6.19, 36.67], [1.86, 8.52, 35.34], [2.67, 7.01, 35.16], [4.29, 7.21, 34.69], [5.35, 7.8, 34.75], [6.42, 8.34, 34.81], [7.9, 8.96, 34.26], [1.86, 5.96, 34.06], [8.31, 8.22, 32.75], [8.34, 6.51, 32.68], [6.79, 5.83, 32.64], [5.71, 5.62, 32.14], [3.45, 9.51, 32.12], [9.19, 9.19, 31.63], [1.93, 6.05, 31.28]], "relaxed_positions_A": [[2.7, 6.18, 7.2], [2.33, 3.94, 8.37], [6.84, 0.23, 8.33], [7.33, 2.69, 7.75], [6.46, 6.19, 9.87], [6.96, 13.77, 9.58], [6.21, 3.61, 9.88], [3.83, 2.53, 9.95], [7.41, 2.65, 12.0], [7.29, 0.0, 12.03], [2.56, 3.46, 12.02], [2.64, 6.07, 12.02], [3.74, 2.6, 14.16], [6.22, 3.49, 14.19], [3.66, 0.0, 14.19], [6.34, 6.13, 14.21], [2.68, 6.13, 16.33], [2.57, 3.49, 16.35], [7.31, 0.0, 16.35], [7.4, 2.6, 16.38], [6.31, 6.09, 18.5], [3.66, 0.0, 18.52], [6.22, 3.49, 18.52], [3.77, 2.64, 18.54], [7.42, 2.64, 20.66], [7.31, 0.0, 20.69], [2.57, 3.49, 20.69], [2.65, 6.09, 20.71], [3.74, 2.6, 22.83], [6.22, 3.49, 22.85], [3.66, 0.0, 22.85], [6.34, 6.13, 22.88], [2.65, 6.16, 25.04], [2.6, 3.51, 25.04], [7.32, 0.07, 24.99], [7.43, 2.66, 25.03], [6.16, 6.15, 27.3], [3.69, 0.22, 26.82], [6.44, 3.5, 27.29], [3.94, 2.76, 27.19], [7.62, 2.92, 29.46], [7.15, 0.51, 28.8], [3.02, 2.95, 29.58], [2.03, 7.4, 29.96], [7.83, 13.17, 7.2], [7.46, 10.92, 8.37], [4.67, 7.22, 8.33], [5.16, 9.67, 7.75], [4.28, 13.17, 9.87], [1.83, 6.79, 9.58], [4.03, 10.59, 9.88], [8.97, 9.51, 9.95], [5.23, 9.63, 12.0], [5.12, 6.99, 12.03], [7.7, 10.44, 12.02], [7.78, 13.05, 12.02], [8.88, 9.58, 14.16], [4.05, 10.47, 14.19], [8.79, 6.98, 14.19], [4.16, 13.11, 14.21], [7.82, 13.11, 16.33], [7.7, 10.47, 16.35], [5.14, 6.98, 16.35], [5.22, 9.58, 16.38], [4.13, 13.07, 18.5], [8.79, 6.98, 18.52], [4.05, 10.47, 18.52], [8.9, 9.62, 18.54], [5.25, 9.62, 20.66], [5.14, 6.98, 20.69], [7.7, 10.47, 20.69], [7.79, 13.07, 20.71], [8.88, 9.58, 22.83], [4.05, 10.47, 22.85], [8.79, 6.98, 22.85], [4.16, 13.11, 22.88], [7.9, 12.99, 24.9], [7.8, 10.3, 25.14], [5.14, 6.97, 25.04], [5.29, 9.57, 24.95], [4.24, 13.17, 27.07], [8.45, 7.26, 26.87], [4.21, 10.58, 27.08], [9.07, 9.74, 27.35], [5.31, 9.74, 29.18], [4.45, 7.2, 29.0], [7.64, 10.8, 29.23], [7.77, 13.36, 29.17], [6.74, 12.88, 48.81], [6.85, 11.36, 48.31], [5.64, 10.23, 48.4], [4.45, 9.96, 48.33], [6.21, 0.31, 48.28], [7.57, 13.9, 47.78], [8.24, 10.78, 47.5], [7.71, 13.17, 46.17], [8.56, 11.68, 46.03], [2.91, 11.92, 45.81], [3.97, 12.45, 45.55], [5.04, 12.92, 45.29], [6.57, 13.61, 44.95], [7.89, 10.67, 44.79], [7.18, 13.0, 43.45], [7.32, 11.3, 43.28], [5.77, 10.71, 42.92], [4.73, 10.12, 42.76], [6.61, 0.18, 42.6], [4.94, 0.05, 42.25], [8.49, 10.84, 42.09], [7.76, 13.17, 40.74], [8.62, 11.68, 40.58], [2.98, 11.81, 40.23], [4.0, 12.45, 40.07], [5.04, 13.04, 39.9], [6.59, 13.62, 39.54], [7.9, 10.68, 39.37], [7.18, 13.0, 38.04], [7.32, 11.3, 37.87], [5.77, 10.71, 37.51], [4.73, 10.12, 37.35], [6.61, 0.18, 37.19], [4.94, 0.05, 36.84], [8.49, 10.84, 36.68], [7.77, 13.19, 35.3], [8.6, 11.68, 35.16], [2.92, 11.87, 34.75], [4.01, 12.39, 34.66], [5.12, 12.85, 34.58], [6.57, 13.57, 34.1], [7.85, 10.66, 33.98], [7.05, 12.92, 32.53], [7.22, 11.19, 32.46], [5.63, 10.52, 32.35], [4.54, 10.05, 32.24], [6.1, 0.7, 31.8], [4.54, 0.18, 31.35], [8.24, 10.54, 31.23], [2.33, 3.57, 48.81], [2.44, 2.05, 48.31], [1.23, 0.92, 48.4], [7.35, 0.66, 48.33], [4.76, 4.96, 48.28], [3.16, 4.59, 47.78], [3.83, 1.47, 47.5], [3.29, 3.87, 46.17], [4.15, 2.37, 46.03], [5.81, 2.62, 45.81], [6.87, 3.14, 45.55], [7.95, 3.61, 45.29], [2.16, 4.3, 44.95], [3.48, 1.36, 44.79], [2.77, 3.7, 43.45], [2.91, 1.99, 43.28], [1.36, 1.4, 42.92], [0.32, 0.81, 42.76], [5.16, 4.83, 42.6], [3.49, 4.7, 42.25], [4.08, 1.54, 42.09], [3.35, 3.87, 40.74], [4.21, 2.38, 40.58], [5.88, 2.51, 40.23], [6.9, 3.15, 40.07], [7.94, 3.73, 39.9], [2.18, 4.31, 39.54], [3.49, 1.37, 39.37], [2.77, 3.7, 38.04], [2.91, 1.99, 37.87], [1.36, 1.4, 37.51], [0.32, 0.81, 37.35], [5.16, 4.83, 37.19], [3.49, 4.7, 36.84], [4.08, 1.54, 36.68], [3.35, 3.86, 35.33], [4.15, 2.34, 35.14], [5.78, 2.54, 34.71], [6.86, 3.08, 34.75], [7.97, 3.55, 34.8], [2.08, 4.26, 34.23], [3.4, 1.32, 33.95], [2.52, 3.67, 32.67], [2.58, 1.93, 32.54], [0.99, 1.29, 32.57], [7.2, 1.0, 32.18], [4.61, 5.46, 31.69], [3.08, 4.74, 31.39], [3.42, 1.43, 31.14], [8.19, 8.23, 48.81], [8.3, 6.7, 48.31], [7.09, 5.58, 48.4], [5.9, 5.31, 48.33], [3.31, 9.61, 48.28], [9.02, 9.25, 47.78], [2.37, 6.12, 47.5], [1.84, 8.52, 46.17], [2.7, 7.03, 46.03], [4.36, 7.27, 45.81], [5.42, 7.79, 45.55], [6.5, 8.27, 45.29], [8.02, 8.96, 44.95], [2.03, 6.02, 44.79], [8.63, 8.35, 43.45], [1.46, 6.64, 43.28], [7.22, 6.05, 42.92], [6.18, 5.47, 42.76], [3.71, 9.49, 42.6], [2.04, 9.36, 42.25], [2.63, 6.19, 42.09], [1.9, 8.52, 40.74], [2.76, 7.03, 40.58], [4.43, 7.16, 40.23], [5.45, 7.8, 40.07], [6.49, 8.38, 39.9], [8.04, 8.97, 39.54], [2.04, 6.02, 39.37], [8.63, 8.35, 38.04], [1.46, 6.64, 37.87], [7.22, 6.05, 37.51], [6.18, 5.47, 37.35], [3.71, 9.49, 37.19], [2.04, 9.36, 36.84], [2.63, 6.19, 36.68], [1.86, 8.52, 35.34], [2.68, 7.01, 35.16], [4.31, 7.21, 34.7], [5.36, 7.8, 34.76], [6.43, 8.35, 34.83], [7.91, 8.96, 34.26], [1.88, 5.96, 34.06], [8.32, 8.21, 32.75], [8.35, 6.51, 32.67], [6.79, 5.83, 32.66], [5.71, 5.63, 32.17], [3.44, 9.54, 32.15], [9.19, 9.19, 31.64], [1.94, 6.06, 31.29]], "largest_force_eV_per_A": 0.042}, "notes_on_the_results": {"warnings": ["The joined cell has rearranged, moving an atom of Se in AgInSe₂ by 1.6 Å, and another search could end elsewhere."]}, "run_times": ["structure search with the learned potential PET-MAD and D3 (235 atoms): 816 s on 16 vCPUs (AMD EPYC).", "r²SCAN+rVV10 potentials and edges of a bulk crystal in our DFT code, 2 runs (8 to 14 atoms): 5 to 7 s each on 16 vCPUs (AMD EPYC).", "HSE06 band edges of a bulk crystal in our DFT code, 2 runs (8 to 14 atoms): 14 to 16 s each on 16 vCPUs (AMD EPYC).", "r²SCAN+rVV10 relaxation of a slab in our DFT code, 3 runs (88 to 235 atoms): 91 to 1,412 s each on 16 vCPUs (AMD EPYC, Intel Xeon).", "r²SCAN+rVV10 single point of a slab in our DFT code, 3 runs (88 to 235 atoms): 87 to 772 s each on 16 vCPUs (AMD EPYC, Intel Xeon)."]}